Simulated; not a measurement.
{"formula": "Sc3Ru3AlGe2", "space_group": "P-62m", "property": "plasma frequency and Fermi velocity", "method": {"name": "r²SCAN", "program": "The DFT code and BoltzTraP2 26.3.1", "known_error": "In our tests on 28 metals, its plasma frequencies missed the measured ones by 13% in the median and were mostly too high, most of all in the magnets Fe and FeSn, at 1.7 and 2.6 times the measured."}, "notes": ["BoltzTraP2 interpolated the bands from 800 irreducible k-points. The sums over the Fermi surface are at 300 K, without spin–orbit coupling. The plasma frequency is Drude's, unscreened. All electrons are taken to have one mean free path λ, which isn't calculated. Correlations that make electrons heavier are left out."], "caution": "Some of these results are doubtful; see the notes after them.", "structure": {"cell": {"a": 7.021, "c": 3.381}, "sites": [["Sc", "3f", 0.3966, 0, 0], ["Ru", "3g", 0.7405, 0, 0.5], ["Al", "1a", 0, 0, 0], ["Ge", "2d", "1/3", "2/3", 0.5]], "relaxed_in": "r²SCAN", "starting_structure": "a guess, made by putting other elements into another crystal's structure, and relaxing or resizing it with learned potentials"}, "values": {"plasma_frequency_eV": 3.01, "rms_fermi_velocity_1e5_m_per_s": 3.83, "resistivity_times_mean_free_path_1e-16_ohm_m2": 21.9, "lowest_plasma_frequency_eV": 1.15, "highest_plasma_frequency_eV": 4.95, "resistivity_times_mean_free_path_along_best_axis_1e-16_ohm_m2": 8.44, "resistivity_times_mean_free_path_along_worst_axis_1e-16_ohm_m2": 107}, "ground_state": {"method": "r²SCAN", "program": "dft", "energy_above_hull_meV_per_atom": 0, "magnetic_order": "none"}, "notes_on_the_results": {"notes": ["The plasma frequency is 1.15 eV in the ab plane and 4.95 along c, with a root mean square of 3.01. On their own k-mesh, these sums have 0.38 states per eV and atom at the Fermi level.", "The resistivity times λ is 107 × 10⁻¹⁶ Ω m² in the ab plane and 8.44 along c, with a harmonic mean of 21.9.", "Its free electrons move almost only along one direction. Such a metal often opens a gap by a Peierls distortion, which needs a larger cell or less symmetry than the relaxation allows."]}, "run_times": {"this_property": ["r²SCAN single point with band energies, 2 runs (9 atoms, 432 k-points): 20 s (bands at 64 k-points) and 24 s (bands at 140 k-points) on 4 vCPUs (AMD EPYC).", "r²SCAN single point with band energies, 5 runs (9 atoms, 432 k-points): from 16 s (bands at 294 k-points) to 31 s (bands at 800 k-points) on 16 vCPUs (AMD EPYC), summing to 1.8 min.", "BoltzTraP2, band interpolation and Boltzmann transport, 4 runs (9 atoms, 5 bands): from 5 s (294 irreducible k-points) to 9 s (800 irreducible k-points) on 4 vCPUs (AMD EPYC), summing to 26 s.", "Together these used 33 vCPU-minutes."]}}